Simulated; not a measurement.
{"formula": "La6TiGe2S14", "space_group": "P3", "property": "orbital make-up of the electronic states", "method": {"name": "r²SCAN, with Löwdin's projections of the states", "program": "our DFT code", "known_error": "In our tests on 61 crystals, our DFT code and VASP agreed within 0.05 eV on a centre and 1 point on a share nine times in ten, but another choice of orbitals often changes a share by 10 to 60% of itself, and typically moves a centre by 0.1 eV, or by 0.3 for an early metal's d and 0.7 for a metal's p."}, "notes": ["Our DFT code projects the states on free atoms' orbitals, made orthogonal by Löwdin's method, and our own script averages over energy, so counts and shares are approximate.", "A shell's centre is the mean energy of the middle 80% of its filled states, over all its element's atoms, and its marks are the means around their 10% and 90% points. Its count includes its share of the bonds, so a formally empty shell has one too.", "Energies are from the valence-band top, and states are counted down to −12 eV, or −17 for La 5d, Ti 3d, Ge 4s, Ge 4p and S 3p. A shell may have gaps between its marks, so its centre is a mean and needn't be a level. Weight in a distant band can pull a mark far out, and the centre too.", "The shares of the highest filled and the lowest empty state are means over any states that are degenerate with them. Those within 0.3 eV can differ, since a flatter band nearby can outweigh that state.", "The rest of the states lies in shells that aren't named, such as most elements' outer s, or in no orbital, as between the atoms. Most metals' empty p shells aren't projected on, so their neighbours' counts and shares take in part of that weight.", "The d shell of La is wide enough to take in part of the neighbours' states, so its weight in the filled states can be too high.", "The f shell of La is empty in the free atom, so its count is mixed in from other states, and its weight in the filled states depends much on the projection.", "r²SCAN puts the empty f levels of La too low, so their share of the lowest empty states can be too high.", "The remaining notes are on the crystal's structure and ground state.", "r²SCAN can choose the wrong magnetic order, or give one to a crystal that really has none."], "caution": "The crystal's structure or ground state is in some doubt; see the notes after the results.", "values": {"filled_shells": {"La 5d": {"electrons_per_atom": 1.7, "centre_eV": null, "lower_mark_eV": null, "upper_mark_eV": -2.5}, "La 4f": {"electrons_per_atom": 0.2, "centre_eV": -2.85, "lower_mark_eV": -4.3, "upper_mark_eV": -1.1}, "Ti 3d": {"electrons_per_atom": 2.7, "centre_eV": -1.7, "lower_mark_eV": -5.5, "upper_mark_eV": 0.0}, "Ge 4s": {"electrons_per_atom": 1.1, "centre_eV": -11.38, "lower_mark_eV": -15.3, "upper_mark_eV": -8.0}, "Ge 4p": {"electrons_per_atom": 2.1, "centre_eV": null, "lower_mark_eV": null, "upper_mark_eV": -4.3}, "S 3p": {"electrons_per_atom": 4.6, "centre_eV": -3.56, "lower_mark_eV": -5.5, "upper_mark_eV": -2.3}}, "shares_within_0.3_eV_of_the_valence_band_top_percent": {"Ti 3d": 65, "S 3p": 14, "La 5d": 12, "La 4f": 6, "the rest": 3}, "shares_within_0.3_eV_of_the_conduction_band_bottom_percent": {"La 5d": 39, "S 3p": 15, "La 4f": 14, "Ti 3d": 11, "Ge 4s": 10, "Ge 4p": 1, "the rest": 8}, "shares_of_the_highest_filled_state_percent": {"Ti 3d": 64, "S 3p": 15, "La 5d": 12, "La 4f": 6, "the rest": 3}, "shares_of_the_lowest_empty_state_percent": {"La 5d": 72, "La 4f": 11, "S 3p": 3, "Ge 4p": 3, "Ti 3d": 2, "the rest": 10}}, "structure": {"cell": {"a": 10.375, "c": 5.858}, "sites": [["La", "3d", 0.1257, 0.3569, 0], ["La", "3d", 0.3558, 0.2299, 0.5042], ["Ti", "1a", 0, 0, 0.2345], ["Ge", "1b", "1/3", "2/3", 0.5814], ["Ge", "1c", "2/3", "1/3", 0.0895], ["S", "1b", "1/3", "2/3", 0.2095], ["S", "1c", "2/3", "1/3", 0.7173], ["S", "3d", 0.0865, 0.2417, 0.4707], ["S", "3d", 0.1083, 0.5877, 0.7297], ["S", "3d", 0.2417, 0.158, 0.001], ["S", "3d", 0.522, 0.1081, 0.2365]], "relaxed_in": "r²SCAN", "starting_structure": "a guess, made by putting other elements into another crystal's structure, and relaxing or resizing it with learned potentials"}, "ground_state": {"method": "r²SCAN", "program": "our DFT code", "energy_above_hull_meV_per_atom": 0, "magnetic_order": "antiferromagnetic"}, "notes_on_the_results": {"notes": ["Part of La 5d lies far down, among the s bands, which pull its lower mark down to −12.8 eV, and can pull its centre too, which comes out at −4.74 eV, so neither is given as a value.", "Part of Ge 4p lies far down, among the s bands, which pull its lower mark down to −13.8 eV, and can pull its centre too, which comes out at −7.77 eV, so neither is given as a value.", "The remaining notes are on the crystal's structure and ground state.", "Without a U, the gap in r²SCAN of a compound with moments on an open d shell can be several times too narrow."]}, "run_times": {"this_property": ["Our DFT code, r²SCAN single point with density of states (46 atoms, 48 k-points, 245-point k-mesh for the density of states, spin-polarised): 8.3 min on 16 vCPUs (AMD EPYC)."]}}